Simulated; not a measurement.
{"title": "Ordered monolayers of R–PO(OH)₂ (R = 11-hydroxyundecyl) on bare Pt(111)", "method": "Plane-wave PAW DFT in VASP 6.6.1, at 0 K with no vibrations. rev-vdW-DF2 relaxed the structures, and r²SCAN+rVV10, optB88-vdW and BEEF-vdW are single points on those. The three vdW-DFs use VASP's recommended PAW datasets at 500 eV, and r²SCAN+rVV10 harder ones at 600 eV. The single points have real-space projectors, a dipole correction and on a metal a finer mesh of k-points than the relaxations. Smearing is Gaussian, of 0.15 eV on a metal and otherwise 0.03, and energies are extrapolated to none. At each density, rigid molecules with extended chains were packed from random starts, the learned potential PET-MAD-S with D3 relaxed and varied the best of those, and DFT relaxed the lowest few. The free molecule is the lowest of up to four conformers, with its chain extended. A second search on the potential began from the lowest arrangements of the heads and their protons that it had found with ethyl tails.", "known_errors": "This kind of calculation missed our marks against measured monolayers, each of which was compared at its measured density, or else at the one with the lowest energy per molecule. For 33 layers the change of work function was off by 0.5 to 0.6 eV (69 to 87%, by the functional), mostly too negative, which is about as poor as guessing one value. Only 8 of those were measured from a clean face, and there rev-vdW-DF2 was off by 0.4 eV (56%). The tilts of 22 were off by 23° (109%), mostly too large. The thicknesses of 13 were off by 18%, and the densities of 18 by 19%, both mostly too small. The energies are unchecked. A second, harder search of 55 random layers found a packing over 0.1 eV lower for 3 of them, by up to 0.3 eV (16%). It moved their changes of work function, which depend strongly on the packing, by about 0.14 eV (12%) on average, and by up to 1.6 eV. Finer k-points moved 16 layers' energies by at most 0.02 eV (0.3% on average). The layer is a perfect crystal with at most three molecules in its cell, on a flat face. So small a cell can space the heads unevenly, which overstates a layer's crowding. A real layer has disordered chains, domains and pinholes, and may rebuild the face, as thiolates do on Cu, Ag and Au by binding adatoms. The search started from the stated form of the head, with acidic protons free to move, so another form may be lower. No barrier to forming the layer, or to its falling apart, was calculated. The energies leave out the entropy that a gas loses on binding, and any solvent, so they don't by themselves say which density forms. ", "face": {"name": "bare Pt(111)", "made": "The slab was cut from the bulk crystal, with 4 atomic layers. The lowest 2 are held at the bulk's places. It keeps the lattice constants of r²SCAN+rVV10, and was relaxed again in each layer's own cell."}, "molecule": {"formula": "C₁₁H₂₅O₄P", "smiles": "OP(=O)(O)CCCCCCCCCCCO", "R": "11-hydroxyundecyl"}, "equation": "R–PO(OH)₂ → RPO₃H* + ½ H₂", "notation": "* marks what is on the face, and a negative energy is downhill from the clean face and the gas. A tilt is from the face's normal, and the thickness runs from the clean face's highest atom to each molecule's highest, both other than H, and is averaged over the cell's molecules. The change of work function is that of the vacuum level over the face, against that under the slab.", "layers": [{"molecules_per_nm²": 5.0, "area_per_molecule_Å²": 20.0, "molecules_in_the_cell": 1, "k_points": "10×10", "energy_of_the_equation_per_molecule_eV": {"rev-vdW-DF2": -1.73, "r²SCAN+rVV10": -2.03, "optB88-vdW": -2.28, "BEEF-vdW": -0.87}, "energy_per_area_in_rev-vdW-DF2_eV_per_nm²": -8.6, "change_of_work_function_eV": {"rev-vdW-DF2": -1.96, "r²SCAN+rVV10": -1.91, "optB88-vdW": -1.9, "BEEF-vdW": -1.74}, "work_function_of_the_clean_slab_eV": {"rev-vdW-DF2": 5.98, "r²SCAN+rVV10": 5.84, "optB88-vdW": 5.99, "BEEF-vdW": 5.92}, "tilt_of_each_tail_degrees": [34], "thickness_Å": 15.8, "gauche_bonds_within_the_cell's_tails": 0, "each_molecule's_bonds_to_the_face_Å": ["O–Pt 2.14, O–Pt 2.21"], "packings_relaxed_with_the_potential": 224, "DFT's_other_packings_above_it_eV_per_molecule": [0.04, 0.05], "notes_on_the_results": {"doubts": ["One of the face's Pt has moved by 1.0 Å under the layer, and the values include that change of the face."]}}, {"molecules_per_nm²": 4.28, "area_per_molecule_Å²": 23.4, "molecules_in_the_cell": 2, "k_points": "4×9", "energy_of_the_equation_per_molecule_eV": {"rev-vdW-DF2": -1.77, "r²SCAN+rVV10": -1.96, "optB88-vdW": -2.23, "BEEF-vdW": -1.1}, "energy_per_area_in_rev-vdW-DF2_eV_per_nm²": -7.6, "change_of_work_function_eV": {"rev-vdW-DF2": -0.79, "r²SCAN+rVV10": -0.75, "optB88-vdW": -0.75, "BEEF-vdW": -0.61}, "work_function_of_the_clean_slab_eV": {"rev-vdW-DF2": 5.99, "r²SCAN+rVV10": 5.84, "optB88-vdW": 6.0, "BEEF-vdW": 5.92}, "tilt_of_each_tail_degrees": [30, 34], "thickness_Å": 16.0, "gauche_bonds_within_the_cell's_tails": 0, "each_molecule's_bonds_to_the_face_Å": ["O–Pt 2.18, O–Pt 2.24", "O–Pt 2.12, O–Pt 2.13"], "packings_relaxed_with_the_potential": 236, "DFT's_other_packings_above_it_eV_per_molecule": [0.1, 0.18, 0.2]}, {"molecules_per_nm²": 3.75, "area_per_molecule_Å²": 26.7, "molecules_in_the_cell": 1, "k_points": "8×9", "energy_of_the_equation_per_molecule_eV": {"rev-vdW-DF2": -1.77, "r²SCAN+rVV10": -2.0, "optB88-vdW": -2.26, "BEEF-vdW": -1.07}, "energy_per_area_in_rev-vdW-DF2_eV_per_nm²": -6.6, "change_of_work_function_eV": {"rev-vdW-DF2": -1.34, "r²SCAN+rVV10": -1.3, "optB88-vdW": -1.3, "BEEF-vdW": -1.16}, "work_function_of_the_clean_slab_eV": {"rev-vdW-DF2": 5.99, "r²SCAN+rVV10": 5.84, "optB88-vdW": 6.0, "BEEF-vdW": 5.92}, "tilt_of_each_tail_degrees": [50], "thickness_Å": 12.7, "gauche_bonds_within_the_cell's_tails": 0, "each_molecule's_bonds_to_the_face_Å": ["O–Pt 2.13, O–Pt 2.20"], "packings_relaxed_with_the_potential": 239, "DFT's_other_packings_above_it_eV_per_molecule": [0.01, 0.11]}], "between_the_densities": {"molecules_per_nm²_with_the_lowest_energy_per_molecule": {"rev-vdW-DF2": 3.75, "r²SCAN+rVV10": 5.0, "optB88-vdW": 5.0, "BEEF-vdW": 4.28}, "one_density_is_within_0.05_eV_of_the_lowest_in_every_method": true, "energy_of_each_added_molecule_eV": {"from 3.75 to 4.28 per nm²": {"rev-vdW-DF2": -1.7, "r²SCAN+rVV10": -1.7, "optB88-vdW": -2.0, "BEEF-vdW": -1.3}, "from 4.28 to 5.00 per nm²": {"rev-vdW-DF2": -1.5, "r²SCAN+rVV10": -2.4, "optB88-vdW": -2.6, "BEEF-vdW": 0.5}}, "note": "An added molecule's energy is a small difference between two layers, which magnifies their errors several times."}, "structure_of_one_layer": {"molecules_per_nm²": 5.0, "cell_Å": [[-4.163, 2.404, 0.0], [0.0, -4.807, 0.0], [0.0, 0.0, 42.0]], "atoms_Å": ["Pt -1.39 -0.80 1.00 held", "Pt 0.00 -1.60 3.27 held", "Pt -2.79 0.34 5.56", "Pt -1.38 0.17 7.86", "Pt -2.78 1.60 1.00 held", "Pt -1.39 0.80 3.27 held", "Pt -4.15 2.74 5.56", "Pt -2.76 -2.23 7.94", "Pt 0.00 -3.21 1.00 held", "Pt -2.78 -1.60 3.27 held", "Pt -1.39 -2.07 5.61", "Pt -4.16 0.17 7.92", "O -3.99 0.16 10.05", "P -3.91 1.53 10.72", "O -2.88 2.51 10.14", "O -5.38 2.18 10.70", "C -3.51 1.27 12.46", "C -4.50 0.34 13.17", "C -4.03 -0.05 14.57", "C -5.00 -0.97 15.31", "C -4.51 -1.37 16.70", "C -5.48 -2.29 17.44", "C -4.98 -2.70 18.83", "C -5.94 -3.62 19.58", "C -5.44 -4.02 20.96", "C -6.37 -5.00 21.68", "C -5.85 -5.40 23.05", "O -6.61 -6.48 23.64", "H -6.10 1.49 10.54", "H -3.46 2.25 12.96", "H -2.50 0.84 12.47", "H -4.65 -0.57 12.56", "H -5.49 0.83 13.23", "H -3.04 -0.54 14.50", "H -3.86 0.87 15.17", "H -5.17 -1.88 14.70", "H -5.98 -0.47 15.39", "H -3.53 -1.87 16.61", "H -4.33 -0.46 17.31", "H -6.46 -1.79 17.53", "H -5.65 -3.20 16.84", "H -4.00 -3.19 18.74", "H -4.80 -1.79 19.44", "H -6.93 -3.13 19.67", "H -6.11 -4.53 18.97", "H -4.44 -4.48 20.87", "H -5.31 -3.12 21.58", "H -6.51 -5.91 21.07", "H -7.37 -4.54 21.79", "H -5.82 -4.53 23.73", "H -4.82 -5.79 22.96", "H -7.47 -6.12 23.94"]}, "run_times": ["rev-vdW-DF2 relaxation of a molecule in VASP, with the learned potential PET-MAD-S choosing the steps, 4 runs (41 atoms): 391 to 635 s each on 32 vCPUs (AMD EPYC).", "single points of a molecule in VASP, in rev-vdW-DF2, optB88-vdW, BEEF-vdW (41 atoms): 490 s on 32 vCPUs (AMD EPYC).", "single points of a molecule in VASP, in r²SCAN+rVV10 (41 atoms): 431 s on 32 vCPUs (AMD EPYC).", "rev-vdW-DF2 relaxation of a molecule in VASP, with the learned potential PET-MAD-S choosing the steps (2 atoms): 160 s on 8 vCPUs (AMD EPYC).", "single points of a molecule in VASP, in rev-vdW-DF2, optB88-vdW, BEEF-vdW (2 atoms): 206 s on 8 vCPUs (AMD EPYC).", "single points of a molecule in VASP, in r²SCAN+rVV10 (2 atoms): 183 s on 8 vCPUs (AMD EPYC).", "search over packings with the learned potential PET-MAD-S and D3, 12 runs (24 to 56 atoms): 118 to 326 s each on 16 vCPUs (AMD EPYC, Intel Xeon).", "rev-vdW-DF2 relaxation in VASP, with the learned potential PET-MAD-S choosing the steps, 11 runs (52 to 108 atoms): 503 to 8,290 s each on 32 vCPUs (AMD EPYC, Intel Xeon).", "rev-vdW-DF2 relaxation in VASP, with the learned potential PET-MAD-S choosing the steps, 7 runs (12 to 28 atoms): 636 to 1,659 s each on 16 vCPUs (AMD EPYC, Intel Xeon).", "single points in VASP, in rev-vdW-DF2, optB88-vdW, BEEF-vdW, 3 runs (52 to 108 atoms): 1,398 to 2,975 s each on 32 vCPUs (AMD EPYC).", "single points in VASP, in r²SCAN+rVV10, 6 runs (12 to 108 atoms): 1,917 to 7,005 s each on 32 vCPUs (AMD EPYC, Intel Xeon).", "single points in VASP, in rev-vdW-DF2, with spin, 3 runs (52 to 108 atoms): 625 to 1,960 s each on 32 vCPUs (AMD EPYC, Intel Xeon).", "single points in VASP, in rev-vdW-DF2, optB88-vdW, BEEF-vdW, 3 runs (12 to 28 atoms): 1,548 to 2,132 s each on 16 vCPUs (AMD EPYC).", "search over packings with the learned potential PET-MAD-S and D3, 6 runs (52 to 108 atoms): 319 to 813 s each on 32 vCPUs (AMD EPYC, Intel Xeon)."]}